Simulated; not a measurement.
{"formula": "Ti3Rh4In", "space_group": "R-3m", "property": "orbital make-up of the electronic states", "method": {"name": "r²SCAN, with Löwdin's projections of the states", "program": "our DFT code", "known_error": "In our tests on 61 crystals, our DFT code and VASP agreed within 0.05 eV on a centre and 1 point on a share nine times in ten, but another choice of orbitals often changes a share by 10 to 60% of itself, and typically moves a centre by 0.1 eV, or by 0.3 for an early metal's d and 0.7 for a metal's p."}, "notes": ["Our DFT code projects the states on free atoms' orbitals, made orthogonal by Löwdin's method, and our own script averages over energy, so counts and shares are approximate.", "A shell's centre is the mean energy of the middle 80% of its filled states, over all its element's atoms, and its marks are the means around their 10% and 90% points. Its count includes its share of the bonds, so a formally empty shell has one too.", "Energies are from the Fermi level, and states are counted down to −12 eV, or −17 for Ti 3d, In 5s and In 5p. A shell may have gaps between its marks, so its centre is a mean and needn't be a level. Weight in a distant band can pull a mark far out, and the centre too.", "Densities of states are of both spins, and are converged to about 5%, except beside narrow peaks and in dips. Those at the Fermi level are averaged over about 0.1 eV, so beside a steep edge they take in its tail.", "The rest of the states lies in shells that aren't named, such as most elements' outer s, or in no orbital, as between the atoms. Most metals' empty p shells aren't projected on, so their neighbours' counts and shares take in part of that weight.", "These states are calculated without spin–orbit coupling, which would split In 5p."], "values": {"filled_shells": {"Ti 3d": {"electrons_per_atom": 2.7, "centre_eV": -2.87, "lower_mark_eV": -4.9, "upper_mark_eV": -0.5}, "Rh 4d": {"electrons_per_atom": 8.3, "centre_eV": -3.31, "lower_mark_eV": -4.8, "upper_mark_eV": -1.7}, "In 5s": {"electrons_per_atom": 1.2, "centre_eV": -6.56, "lower_mark_eV": -8.2, "upper_mark_eV": -2.0}, "In 5p": {"electrons_per_atom": 2.5, "centre_eV": -3.28, "lower_mark_eV": -5.6, "upper_mark_eV": -0.5}}, "states_at_the_fermi_level_per_eV_per_atom": 0.64, "mean_states_per_eV_per_atom_in_ranges_from_the_fermi_level": {"−1.5 to 0 eV": 0.46, "−0.3 to 0 eV": 0.59, "0 to 0.3 eV": 0.7, "0 to 1.5 eV": 1.28}, "shares_at_the_fermi_level_percent": {"Ti 3d": 44, "Rh 4d": 37, "In 5p": 6, "the rest": 13}, "states_at_the_fermi_level_per_eV_per_atom_of_its_element": {"Ti 3d": 0.76, "Rh 4d": 0.48, "In 5s": 0.015, "In 5p": 0.29}}, "structure": {"cell": {"a": 4.369, "c": 22.342}, "sites": [["Ti", "3a", 0, 0, 0], ["Ti", "6c", 0, 0, 0.2481], ["Rh", "6c", 0, 0, 0.1095], ["Rh", "6c", 0, 0, 0.3685], ["In", "3b", 0, 0, 0.5]], "relaxed_in": "r²SCAN", "starting_structure": "a guess, made by putting other elements into another crystal's structure, and relaxing or resizing it with learned potentials"}, "ground_state": {"method": "r²SCAN", "program": "our DFT code", "energy_above_hull_meV_per_atom": 3, "magnetic_order": "none"}, "notes_on_the_results": {"notes": ["Within 1.5 eV of the Fermi level the density of states, per eV and atom and averaged over about 0.1 eV, is highest (2.09) at +1.25 eV. Within 1.5 eV of the Fermi level it is lowest (0.22) at −0.75 eV."]}, "run_times": {"this_property": ["Our DFT code, r²SCAN single point with density of states (8 atoms, 10×10×10 k-mesh, 18×18×18 k-mesh for the density of states): 32 s on 16 vCPUs (AMD EPYC)."]}}